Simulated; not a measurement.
{"formula": "KOsF8", "space_group": "P4/nmm", "property": "effective masses", "method": {"name": "r²SCAN without spin–orbit coupling or phonons, as the bare bands' conductivity masses, averaged over each edge's carriers at 300 K", "program": "The DFT code and BoltzTraP2 26.3.1"}, "notes": ["A carrier's mass is the harmonic mean over directions.", "The distance to the next band is the least at one k-point, among the states within 0.1 eV of the edge.", "Spin–orbit coupling on its heavy atoms can change the masses markedly.", "The moments are held in their order, which a real crystal may have lost at 300 K. Another order, even of nearly the same energy, can halve or double a heavy mass.", "Values are capped at 50 mₑ. A heavier mass is only rough, and the interpolation's noise can make it far too light.", "The remaining notes are on the crystal's structure and ground state.", "The magnetic orders were compared without spin–orbit coupling, which is strong on Os, and can change which is lowest.", "r²SCAN can choose the wrong magnetic order, or give one to a crystal that really has none."], "caution": "Some of these results are doubtful; see the notes after them.", "values": {"electron_mass_mₑ": "over 50", "electron_masses_by_direction_mₑ": {"in the ab plane": "over 50", "along c": "over 50"}, "electron_density_of_states_mass_mₑ": 25, "effective_density_of_conduction_states_at_300_K_per_cm3": 3.2e+21, "distance_to_the_next_conduction_band_of_its_spin_eV": 0.0, "hole_mass_mₑ": "over 50", "hole_masses_by_direction_mₑ": {"in the ab plane": "over 50", "along c": 33}, "hole_density_of_states_mass_mₑ": 27, "effective_density_of_valence_states_at_300_K_per_cm3": 3.5e+21, "distance_to_the_next_valence_band_of_its_spin_eV": 0.0}, "structure": {"origin_choice": 2, "cell": {"a": 7.34, "c": 4.931}, "sites": [["K", "2a", 0.75, 0.25, 0], ["Os", "2c", 0.25, 0.25, 0.3884], ["F", "8i", 0.25, 0.0303, 0.5896], ["F", "8j", 0.0955, 0.0955, 0.1787]], "relaxed_in": "r²SCAN", "starting_structure": "a guess, made by putting other elements into another crystal's structure, and relaxing or resizing it with learned potentials"}, "ground_state": {"method": "r²SCAN", "program": "dft", "energy_above_hull_meV_per_atom": 0, "magnetic_order": "antiferromagnetic"}, "notes_on_the_results": {"notes": ["Electrons: 170 mₑ in the ab plane and 6100 along c, with a harmonic mean of 260. Their density-of-states mass, with all bands and valleys, is 25.5 mₑ. At the edge's own wavevector, the next band of its spin lies 0.03 eV higher. Among the states within 0.1 eV of the edge, that vertical distance falls to zero.", "Holes: 100 mₑ in the ab plane and 33.2 along c, with a harmonic mean of 60. Their density-of-states mass, with all bands and valleys, is 26.9 mₑ. At the edge's own wavevector, the next band of its spin lies 0.01 eV lower. Among the states within 0.1 eV of the edge, that vertical distance falls to zero.", "The gap of these bands, 1.40 eV, is well under HSE06's, 2.87, so their edges may be other states than the real ones, or have other shapes.", "The magnetic cell is twice as large as the crystal's primitive cell. That folds the bands, so the next band can be the same one, brought from another wavevector.", "The remaining notes are on the crystal's structure and ground state.", "Without a U, the gap in r²SCAN of a compound with moments on an open d shell can be several times too narrow."], "on_the_method": {"known_error": "We have no test on magnets or on bands as narrow as its electrons' and holes', whose masses depend strongly on the functional, and whose real carriers often hop as small polarons."}}, "run_times": {"this_property": ["r²SCAN single point with band energies, 7 runs (40 atoms, 72 k-points, spin-polarised): from 41 s (bands at 1 k-point) to 4.3 min (bands at 160 k-points) on 16 vCPUs (Intel Xeon), summing to 17 min.", "BoltzTraP2, band interpolation and Boltzmann transport (40 atoms, 8 bands, 24 irreducible k-points): 4 s on 4 vCPUs (Intel Xeon).", "Together these used 4.5 vCPU-hours."]}}